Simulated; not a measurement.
{"property": "nucleation of a metal on a surface: a small cluster, flat against heaped", "metal": "Mg", "atoms": 5, "substrate": "Ru(0001), with a quarter layer of O in hcp hollows (2×2)", "series": ["Mg clusters on Ru(0001), with a quarter layer of O in hcp hollows (2×2), by the number of atoms", "Clusters of 5 atoms on Ru(0001), with a quarter layer of O in hcp hollows (2×2), by the metal", "Clusters of 5 Mg atoms, by the substrate"], "slab": "The slab was cut from the bulk crystal, with 4 atomic layers. The lowest 2 are held at the bulk's places. Its cell has 68 atoms.", "method": "Plane-wave PAW DFT, with a dipole correction, a 3×3 k-mesh and 0.15 eV of Gaussian smearing, from which the energies are extrapolated to none. r²SCAN+rVV10 (cutoff 570 eV) chose the structures. RPBE (510 eV) and PBEsol (510 eV) relaxed those again wherever they give a value, with no wider search. All are on r²SCAN+rVV10's lattice. In the DFT code each final energy had a search for lower electronic states with collinear spins, which doesn't try every magnetic order. There is no spin–orbit, zero-point or thermal term, and no vibrations were calculated. The free atom is in each method's lowest state, which needn't be the real atom's.", "search": "The learned potentials PET-MAD-S v1.6.0 and PET-OMat-S v1.0.0 (with D3) and a third one relaxed 518 random, grown and altered starts, and any that split or came within 4.3 Å of its periodic image was dropped. r²SCAN+rVV10 at 450 eV on a 2×2 k-mesh shifted off Γ began to relax 17 of their low structures, and went on with 7, of which 5 had the full settings. A potential also chose some of the relaxations' steps, but every structure here ends on DFT's own forces (at most 0.06 eV/Å, or 0.08 in the other relaxed methods).", "definitions": "A cluster is heaped if an atom sits on top of others, or stands over 1.2 Å above one and clearly further from the slab, so an upright one counts. Any other is called flat, and can be tilted, puckered or even three-dimensional. Either may be a saddle. One under which a bond of the slab has parted counts apart, as reacted. Reactions, alloying and defects weren't searched for. But for their difference, the energies are of the lower of flat and heaped, and a positive binding is a gain.", "known_errors": "This method missed our own marks against measurements. In r²SCAN+rVV10, dimers' binding on metals had a median error of 47% (0.09 eV; always guessing the measured median gives 34%), too strong in 6 of 14, with the right sign in 10 of 11 changes over 0.1 eV. Lone atoms' binding, nearly all on metals, had a median error of 26% (0.53 eV; always guessing the measured median gives 15%), too strong in 21 of 26, with the right sign in 48 of 62 changes over 0.1 eV. Whether the flat cluster of six is the lower gave the observed wetting in 50 of 59 pairs, and wrongly said 'wets' in 9 and 'does not wet' in 0, while guessing that metals alone are wetted gets 50. No nitride, silica or passivated face was among these. A search of twice the effort from another seed, on 25 random pairs of this sort, ended over 0.1 eV lower for 8 of 129 structures and as much higher for 1 (by at most 1.2 eV, or 11% of that one's binding against free atoms). It found 6 forms that the first hadn't, and missed 3. With a denser mesh (and a metal one layer thicker) or a wider sheet, the binding per atom of 12 clusters of four against free atoms moved by at most 0.09 eV (2%). Heaped less flat moved by at most 0.11 eV (10% of its mean size), but for one case whose new search missed the lowest heap, by 2.0 eV.", "doubts": ["Some of these results are doubtful; see the notes after them."], "energies_eV": {"binding per atom, against lone adatoms": {"r²SCAN+rVV10": -0.06, "PBEsol": -0.06}, "binding of the last atom, against a lone adatom": {"r²SCAN+rVV10": -0.22, "PBEsol": -0.09}, "energy per atom over the bulk metal": {"r²SCAN+rVV10": -0.64, "PBEsol": -0.59}, "binding per atom, against free atoms": {"r²SCAN+rVV10": 2.46, "PBEsol": 2.3}, "binding against two clusters, of 3 and 2 atoms": {"r²SCAN+rVV10": -0.37, "PBEsol": -0.23}}, "agreement_on_the_sign": {"binding per atom, against lone adatoms": "all 2 methods agree"}, "changes_of_form": ["In RPBE the flat cluster reacted with the surface."], "reacted_over_the_lowest_intact_in_r²SCAN+rVV10_eV": -4.41, "structures_in_r²SCAN+rVV10": {"surface_cell_ang": [[10.79, 0.0], [-5.39, 9.34]], "flat": {"shape": "planar", "raised_atoms": 0, "distances_between_neighbours_ang": [2.92, 2.92, 3.22, 3.23, 3.24, 3.24, 3.46], "each_atom's_nearest_in_the_slab_ang": ["O 1.96", "O 1.98", "O 1.98", "Ru 2.72, Ru 2.72, Ru 2.82", "O 1.96"], "heights_over_the_clean_slab's_highest_atom_but_H_ang": [1.12, 1.11, 1.11, 1.1, 1.12], "largest_move_of_a_slab_atom_but_H_ang": 0.52, "bader_charge_e": 6.02, "atoms'_Hirshfeld_moments_muB": [0.0, 0.0, 0.0, 0.0, 0.0], "moment_of_the_cell_muB": 0.0, "work_function_eV": 3.41, "binding_within_the_cluster_lifted_off_and_frozen_eV": 1.33, "binding_of_that_frozen_cluster_to_the_slab_eV": 10.95, "distance_to_its_periodic_image_ang": 4.3, "atoms_from_its_middle_ang": ["Mg -0.47 2.28 0.01", "Mg -0.78 -3.28 -0.01", "Mg 2.45 2.32 -0.01", "Mg 1.02 -0.59 -0.01", "Mg -2.21 -0.72 0.01"], "nearest_slab_atoms_ang": ["O -1.92 1.11 -0.63", "O 3.73 1.08 -0.86", "O 0.93 -3.77 -0.86", "Ru -0.40 -4.48 -2.32", "Ru 3.68 2.59 -2.32", "Ru -1.78 2.57 -2.31", "Ru -3.11 0.26 -2.31", "Ru -1.74 -2.09 -2.29", "Ru 0.94 2.55 -2.29", "Ru 0.96 -2.14 -2.25", "Ru 2.33 0.24 -2.25", "Ru -0.43 0.25 -2.28", "Ru -2.99 -4.50 -2.17"]}, "heaped": {"shape": "three-dimensional", "raised_atoms": 2, "distances_between_neighbours_ang": [2.91, 3.0, 3.01, 3.15, 3.17, 3.29, 3.31], "each_atom's_nearest_in_the_slab_ang": ["O 2.01", "O 4.13", "O 4.35", "O 2.03", "Ru 2.67, Ru 2.78, Ru 2.82"], "heights_over_the_clean_slab's_highest_atom_but_H_ang": [1.12, 3.87, 3.82, 1.12, 1.19], "largest_move_of_a_slab_atom_but_H_ang": 0.18, "atoms'_Hirshfeld_moments_muB": [-0.1, 0.1, 0.1, -0.1, 0.2], "moment_of_the_cell_muB": -0.5, "work_function_eV": 3.42, "binding_within_the_cluster_lifted_off_and_frozen_eV": 1.36, "binding_of_that_frozen_cluster_to_the_slab_eV": 7.44, "distance_to_its_periodic_image_ang": 6.6, "atoms_from_its_middle_ang": ["Mg -0.60 -2.67 -1.10", "Mg 0.06 1.49 1.65", "Mg -0.27 -1.39 1.59", "Mg -0.40 2.63 -1.10", "Mg 1.21 -0.07 -1.03"], "nearest_slab_atoms_ang": ["O 1.01 -3.35 -2.08", "O -1.76 1.47 -2.07", "Ru 2.32 0.60 -3.37", "Ru -1.72 3.05 -3.39", "Ru -0.40 -4.11 -3.38", "Ru 1.01 2.96 -3.44", "Ru -1.68 -1.69 -3.43", "Ru 1.01 -1.64 -3.32", "Ru -0.29 0.62 -3.32", "O 3.74 1.42 -2.20"]}, "reacted": {"shape": "planar", "distances_between_neighbours_ang": [2.69, 2.69, 3.1, 3.1, 3.18, 3.18, 3.82], "each_atom's_nearest_in_the_slab_ang": ["O 1.87", "O 1.92, O 1.94", "O 1.87", "O 1.92, O 1.92, O 2.07", "O 1.92, O 1.94"], "heights_over_the_clean_slab's_highest_atom_but_H_ang": [1.07, 1.23, 1.07, 1.62, 1.23], "slab_bonds_parted": {"O–Ru": 8}, "largest_move_of_a_slab_atom_but_H_ang": 2.43, "bader_charge_e": 8.05, "atoms'_Hirshfeld_moments_muB": [0.0, 0.0, 0.0, 0.0, 0.0], "moment_of_the_cell_muB": 0.0, "work_function_eV": 3.77, "distance_to_its_periodic_image_ang": 4.9, "atoms_from_its_middle_ang": ["Mg -2.67 1.87 -0.17", "Mg 2.28 -0.89 -0.02", "Mg 0.28 -3.24 -0.17", "Mg -0.27 -0.16 0.38", "Mg 0.38 2.42 -0.02"], "nearest_slab_atoms_ang": ["O 0.74 -1.73 0.82", "O -1.12 1.51 0.82", "O 1.47 0.85 -0.15", "Ru 3.01 -1.39 -2.49", "Ru 0.30 3.30 -2.49", "Ru -1.10 -3.73 -2.42", "Ru -3.78 0.91 -2.42", "Ru -2.37 3.36 -2.44", "Ru 1.72 -3.73 -2.44", "Ru -1.05 0.95 -2.43", "Ru 0.30 -1.39 -2.44", "Ru 1.64 0.95 -2.34"]}}, "lone_adatom": {"binding_against_the_free_atom_eV": {"r²SCAN+rVV10": 2.51, "RPBE": 1.73, "PBEsol": 2.36}, "in_r²SCAN+rVV10": {"each_atom's_nearest_in_the_slab_ang": ["O 1.99"], "heights_over_the_clean_slab's_highest_atom_but_H_ang": [1.0], "largest_move_of_a_slab_atom_but_H_ang": 0.17, "bader_charge_e": 1.36, "atoms'_Hirshfeld_moments_muB": [0.0], "moment_of_the_cell_muB": 0.0, "work_function_eV": 4.17}}, "free_atom's_unpaired_electrons": {"r²SCAN+rVV10": 0.0, "RPBE": 0.0, "PBEsol": 0.0}, "bulk_metal_cohesive_energy_eV": {"r²SCAN+rVV10": 1.82, "RPBE": 1.33, "PBEsol": 1.72}, "clean_slab_in_r²SCAN+rVV10": {"work_function_eV": 5.3}, "other_runs": "Those of the lone adatom, the clean slab and the other references are in this pair's record of two atoms, and each smaller cluster's in its own.", "notes_on_the_results": {"doubts": ["With 5 Mg, a heaped structure that was about 2.4 eV lower on the rough settings didn't keep that form as it was relaxed further. So the heaped one that is left lies high, and the energies that would rest on it are left out.", "With 4 and 5 Mg a learned potential gave a lower structure that came too near its periodic image, such as an endless chain, so a larger cell may hold a lower and longer shape.", "With 2, 3, 4 and 5 Mg a reacted structure lies lower in r²SCAN+rVV10, so the intact ones that the energies use are only metastable.", "The clean slab is magnetic in r²SCAN+rVV10, which may be an artefact, and the energies there include whatever of that magnetism the metal quenches."]}, "run_times": ["relaxations with a learned potential, and not DFT, 5 runs (73 atoms): 1 to 40 s each on one shared H100.", "search for a cluster's structures on the learned potential PET-MAD-S v1.6.0 (73 atoms): 841 s on 8 vCPUs (AMD EPYC).", "search for a cluster's structures on the learned potential PET-OMat-S v1.0.0 (73 atoms): 491 s on 8 vCPUs (Intel Xeon).", "r²SCAN+rVV10 points of a first look at a cluster, in the DFT code, 8 runs (73 atoms): 10 to 12 s each on one H100.", "r²SCAN+rVV10 points of a first look at a cluster (first steps chosen on PET-MAD-S v1.6.0, corrected to them), in the DFT code, 7 runs (73 atoms): 17 to 28 s each on one H100.", "r²SCAN+rVV10 points of a first look at a cluster (first steps chosen on PET-OMat-S v1.0.0, corrected to them), in the DFT code, 2 runs (73 atoms): 17 s each on one H100.", "r²SCAN+rVV10 points that relax a cluster (first steps chosen on PET-MAD-S v1.6.0, corrected to them), in the DFT code (73 atoms): 43 s on one H100.", "r²SCAN+rVV10 points that relax a cluster (first steps chosen on PET-OMat-S v1.0.0, corrected to them), in the DFT code (73 atoms): 44 s on one H100.", "r²SCAN+rVV10 points that relax a cluster, with the search for lower states, in the DFT code, 5 runs (73 atoms): 69 to 167 s each on one H100.", "RPBE points that relax a cluster, with the search for lower states, in the DFT code, 2 runs (73 atoms): 42 to 44 s each on one H100.", "PBEsol points that relax a cluster, with the search for lower states, in the DFT code, 2 runs (73 atoms): 30 to 32 s each on one H100.", "r²SCAN+rVV10 single points of a cluster lifted off its slab, with the search for lower states, in the DFT code, 2 runs (5 atoms): 17 to 18 s each on one H100."]}